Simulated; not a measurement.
{"material": "Fm-3m Co₂FeAl(100) on P4/nmm LaCuOS(001)", "family": "metals on semiconductors and insulators", "design": {"substrate": "LaCuOS", "film": "Co2FeAl", "fit": 1}, "method": "One abrupt interface between two stoichiometric slabs in vacuum, at 0 K, with the film strained to the substrate. Indices are on the axes of each space group's standard setting. Each crystal was relaxed beforehand in r²SCAN+rVV10 in VASP. The learned potential PET-MAD ranked its faces and endings, and with D3 chose the arrangement, and but for magnetic metals and some other magnets set the film's thinning and inner displacements and each slab's far face, which DFT holds as they are. r²SCAN+rVV10 in our DFT code (PAW, 480 eV, dipole correction) relaxed up to 6 Å on each side of the interface, and the same atoms of each slab alone, for up to three pairs of endings. The values are those of the pair with the highest work of separation less the cost of its two cuts, which is the potential's less what the bare slabs gain in DFT. Band edges are those of the unstrained bulk crystals in HSE06, plus any spin–orbit shift from r²SCAN in VASP, lined up by the atoms' potentials in each slab's middle, and followed to the interface along any field there.", "check_against_measurements": {"summary": "The barriers were compared with published measurements on 249 pairs, whatever face was measured and with a pair's two barriers related by its measured gap, and were 0.45 eV off for electrons and 0.53 for holes (root mean square), with the largest misses on wide gaps. Their differences between two substrates under one metal beat predicting none, though for electrons only narrowly without the gaps of over 5 eV, but those between two metals on one substrate didn't: they were 0.44 eV off against 0.38, though 70% of those measured at 0.2 eV or more had the right sign. The works were compared with those of 62 pairs, mostly from liquid drops on ceramics or glass and then raised by 28% (the median by which the solid metals' calculated surface energies exceed their liquids' measured surface tensions), and were 0.76 J/m² too high on average, most of all on nitrides, SiC and diamond, and their differences were worse than predicting none (1.04 against 0.54 J/m²). The dipole is unchecked. Where two metals' barriers were calculated to differ by 0.65 eV or more, the measured difference was typically a third of that, so a ranking of metals is the calculation's, and may not hold in real contacts. The 25 electron barriers that were calculated at 0.6 eV or less, with 1.5 eV or more for holes, were 0.5 eV too low on average. About a fifth of the library was added after this comparison: most of its magnets, ordered alloys and semimetals, every crystal of over 24 atoms, and those with Pr, Nd or a noble gas. Eleven electron barriers with those metals, seven of them Cr's, were then 0.77 eV off, or 0.43 without Cr on BN, which was 2.2 eV too low. Three more were stopped unfinished.", "properties": {"electron barrier": {"bar": "missed, with an error in a change of substrate of 0.63 eV, against a bar of 0.40 and 1.31 for predicting no change", "least_change_taken_as_resolved": "0.65 eV"}, "hole barrier": {"bar": "missed, with an error in a change of substrate of 0.80 eV, against a bar of 0.40 and 1.71 for predicting no change", "least_change_taken_as_resolved": "0.8 eV"}}, "failed": {"a barrier's change between two metals on one substrate": "an error of 0.44 eV, against a bar of 0.40 and 0.38 for predicting no change", "work of separation": "an error in a change of 1.04 J/m², against a bar of 0.45 and 0.54 for predicting no change"}}, "known_limit": "Against measurements of liquid metals on crystals with a gap, this method's works of separation did worse than predicting no change. They are those of ideal, clean faces, and can be many times the measured ones, above all on diamond, SiC and nitrides.", "warnings": ["Nothing tests how far the two crystals would react in time, or whether this interface could be grown. Other faces, endings or oxygen contents can give very different values."], "caution": "Some of these results are doubtful; see the notes after them.", "substrate": {"formula": "LaCuOS", "space_group": "P4/nmm", "lattice_lengths_A": [3.965, 3.965, 8.464], "face": "(001)", "cells_in_the_ending": 1, "outer_planes_before_relaxing": "Cu, S at 1.3 Å, La at 3.0 Å (the cut goes through a plane of Cu₂, and leaves it partly filled, with Cu)", "on_the_relaxed_bare_face": "each element's outermost atom lies at a depth of 0.0 Å for Cu, 0.8 Å for S, 2.5 Å for La and 3.8 Å for O", "hse06_gap_eV": 2.86, "r2scan_rvv10_gap_without_spin_orbit_coupling_eV": 1.91, "spin_orbit_coupling_included": true, "bare_ionisation_energy_eV": 5.02, "bare_electron_affinity_eV": 2.17}, "film": {"formula": "Co2FeAl", "space_group": "Fm-3m", "lattice_lengths_A": [5.644, 5.644, 5.644], "face": "(100)", "cells_in_the_ending": 1, "outer_planes_before_relaxing": "Co₂, FeAl at 1.4 Å, Co₂ at 2.8 Å", "on_the_relaxed_bare_face": "each element's outermost atom lies at a depth of 0.0 Å for Co, 1.5 Å for Al and 1.6 Å for Fe", "note": "The lattice lengths are the unstrained crystal's, and the bare levels the strained film's.", "bare_work_function_eV": 4.21}, "fit": "1 cell of Co₂FeAl(100) on 1 of LaCuOS(001), with [01-1] along [100], in 15.7 Å² and 44 atoms; the film is strained by −0.7% and −0.7% in the plane and +0.7% along its normal", "values": {"electron_barrier_eV": 1.61, "hole_barrier_eV": 1.24, "work_of_separation_J_per_m2": 2.55, "shortest_distance_across_A": 2.38, "interface_dipole_eV": 0.43}, "standard_errors": {"work_of_separation_J_per_m2": 0.03, "electron_barrier_eV": 0.04, "hole_barrier_eV": 0.04, "interface_dipole_eV": 0.1, "shortest_distance_across_A": 0.04}, "definitions": {"electron_barrier_eV": "The substrate's conduction edge less the Fermi level.", "hole_barrier_eV": "The Fermi level less the substrate's valence edge.", "work_of_separation_J_per_m2": "The energy to part the interface into two relaxed slabs, with the film still strained.", "shortest_distance_across_A": "The shortest distance between an atom of the substrate and one of the film.", "interface_dipole_eV": "How far joining raises the film's levels against the substrate's, from where a common vacuum level puts them.", "standard_errors": "Rough allowances for tied endings, a field in a slab, charge in r²SCAN's bands or a semimetal's gap on the k-mesh. They aren't statistical, and leave out the method's own error."}, "search": ["the learned potential PET-MAD, with D3's dispersion, relaxed 32 placings of 2 pairs of endings, and has a work of separation of 2.74 J/m² for this one", "LaCuOS ends, before relaxing and in one cell of its face, in Cu, S at 1.3 Å, La at 3.0 Å (the cut goes through a plane of Cu₂, and leaves it partly filled, with Cu)", "Co₂FeAl ends, before relaxing and in one cell of its face, in Co₂, FeAl at 1.4 Å, Co₂ at 2.8 Å", "the potential has no spin, and was given Ni in place of Co and Cr in place of Fe", "in the search, ferromagnetic Co₂FeAl kept its bulk's structure throughout"], "other_endings": ["in the same DFT with Co₂FeAl ending in FeAl, Co₂ at 1.4 Å, FeAl at 2.8 Å, which ranks 0.05 J/m² behind: electron barrier 1.70 eV, hole barrier 1.15 eV, dipole +0.22 eV and work of separation 2.50 J/m², with a bare work function of 4.09 eV for Co₂FeAl and Al–Cu nearest across (its joined cell's furthest atom, of Cu, moved 0.23 Å)", "another pair of endings ties with the first, in this ranking or in the potential's alone, so its values could have come first"], "bonding": "shortest distance across 2.38 Å (Co–Cu, the film's atom first); contacts within 1.17 times their covalent radii and 0.7 Å of both atoms' shortest: Co–Cu 25.4 per nm² at 2.38–2.46 Å, Co–S 6.4 per nm² at 2.38 Å, Fe–Cu 6.4 per nm² at 2.76 Å", "structure": {"cell_A": [[3.965, 0.0, 0.0], [0.0, 3.965, 0.0], [0.0, 0.0, 51.84]], "symbols": "Cu S La O O La S Cu Cu S La O O La S Cu Cu S La O O La S Cu Fe Al Co Co Fe Al Co Co Fe Al Co Co Fe Al Co Co Fe Al Co Co", "substrate_atoms": 24, "positions_from_the_learned_potential_A": [[3.96, 3.95, 6.56], [0.0, 1.97, 7.34], [1.98, 0.0, 9.1], [0.0, 0.0, 10.34], [1.98, 1.98, 10.35], [0.0, 1.98, 11.61], [1.98, 0.0, 13.21], [0.0, 0.0, 14.56], [1.98, 1.98, 14.56], [0.0, 1.98, 15.9], [1.98, 0.0, 17.52], [0.0, 0.0, 18.79], [1.98, 1.98, 18.79], [0.0, 1.98, 20.05], [1.98, 0.0, 21.67], [0.0, 0.0, 23.02], [1.98, 1.98, 23.02], [0.0, 1.98, 24.37], [1.98, 3.96, 25.98], [0.01, 0.0, 27.22], [1.99, 1.99, 27.25], [0.0, 1.99, 28.5], [1.98, 0.0, 30.1], [1.99, 1.98, 31.13], [1.99, 1.98, 45.28], [0.01, 3.96, 45.28], [1.99, 3.96, 43.86], [0.01, 1.98, 43.86], [0.01, 3.96, 42.44], [1.99, 1.98, 42.44], [0.01, 1.98, 41.02], [1.99, 3.96, 41.02], [1.99, 1.98, 39.6], [0.01, 3.96, 39.6], [1.99, 3.96, 38.17], [0.01, 1.98, 38.17], [0.01, 3.96, 36.75], [1.99, 1.98, 36.75], [0.01, 1.98, 35.33], [1.99, 3.96, 35.33], [1.99, 1.98, 33.91], [0.01, 3.96, 33.91], [1.99, 3.96, 32.49], [0.01, 1.98, 32.49]], "relaxed_positions_A": [[3.96, 3.95, 6.56], [0.0, 1.97, 7.34], [1.98, 0.0, 9.1], [0.0, 0.0, 10.34], [1.98, 1.98, 10.35], [0.0, 1.98, 11.61], [1.98, 0.0, 13.21], [0.0, 0.0, 14.56], [1.98, 1.98, 14.56], [0.0, 1.98, 15.9], [1.98, 0.0, 17.52], [0.0, 0.0, 18.79], [1.98, 1.98, 18.79], [0.0, 1.98, 20.05], [1.98, 0.0, 21.67], [0.0, 0.0, 23.02], [1.98, 1.98, 23.02], [0.0, 1.98, 24.37], [1.98, 3.97, 25.96], [0.0, 0.0, 27.2], [1.99, 1.98, 27.23], [0.0, 1.98, 28.48], [1.99, 0.0, 30.09], [1.99, 1.98, 31.14], [1.99, 1.98, 45.31], [0.01, 3.96, 45.31], [1.99, 3.96, 43.89], [0.01, 1.98, 43.89], [0.01, 3.96, 42.47], [1.99, 1.98, 42.47], [0.01, 1.98, 41.04], [1.99, 3.96, 41.04], [1.99, 1.98, 39.62], [0.01, 3.96, 39.62], [1.99, 3.96, 38.2], [0.01, 1.98, 38.2], [0.01, 3.96, 36.77], [1.99, 1.98, 36.78], [0.01, 1.98, 35.36], [1.99, 3.96, 35.36], [1.99, 1.98, 33.91], [0.01, 3.96, 33.94], [1.99, 3.96, 32.47], [0.01, 1.98, 32.61]], "largest_force_eV_per_A": 0.045}, "notes_on_the_results": {"warnings": ["LaCuOS's bare levels, and so the dipole, are those of its partly filled plane, and may be far from a real surface's. So may the line-up, where the crystals hardly bond."]}, "run_times": ["structure search with the learned potential PET-MAD and D3 (44 atoms): 143 s on 16 vCPUs (AMD EPYC).", "r²SCAN+rVV10 potentials and edges of a bulk crystal in our DFT code (8 atoms): 4 s on 16 vCPUs (AMD EPYC).", "HSE06 band edges of a bulk crystal in our DFT code (8 atoms): 9 s on 16 vCPUs (AMD EPYC).", "r²SCAN+rVV10 relaxation of a slab in our DFT code, 5 runs (20 to 44 atoms): 30 to 253 s each on 16 vCPUs (AMD EPYC).", "r²SCAN+rVV10 single point of a slab in our DFT code, 5 runs (20 to 44 atoms): 24 to 305 s each on 16 vCPUs (AMD EPYC, Intel Xeon)."]}